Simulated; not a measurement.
{"formula": "Sr11Ca", "space_group": "P4/mmm", "property": "Bader charges", "method": {"name": "r²SCAN, with Bader's analysis of the density", "program": "our DFT code", "known_error": "In our tests on over 100 crystals, our DFT code's and VASP's mean charges of an element differed by 0.01 e in the median, and by about 0.3 e at most, in perchlorates, where our DFT code's match a calculation with all the electrons."}, "notes": ["Sites are numbered by element in the order of the structure's list, and are given only where an element's atoms differ by 0.05 e or more.", "A Bader charge is not an oxidation state: in a salt it's usually smaller, and in an alloy it also counts how the atoms share the space.", "Our own script averages the atoms' charges, and gives any maximum of the density on a bond between two like atoms of a non-metal or metalloid to those atoms.", "Electrons between the atoms, as in an electride, count as an atom's unless the density has a maximum there."], "caution": "The crystal's structure or ground state is in some doubt; see the notes after the results.", "structure": {"cell": {"a": 6.088, "c": 18.098}, "sites": [["Sr", "1a", 0, 0, 0], ["Sr", "2e", 0, 0.5, 0.5], ["Sr", "2g", 0, 0, 0.3297], ["Sr", "2h", 0.5, 0.5, 0.3304], ["Sr", "4i", 0, 0.5, 0.1604], ["Ca", "1c", 0.5, 0.5, 0]], "relaxed_in": "r²SCAN", "starting_structure": "a guess, made by putting other elements into another crystal's structure, and relaxing or resizing it with learned potentials"}, "values": {"mean_charges_e": {"Sr": 0.12, "Ca": -1.29}, "charges_of_unlike_sites_e": {"Sr1": 0.3, "Sr2": 0.02, "Sr3": 0.07, "Sr4": -0.08, "Sr5": 0.24}, "mean_basin_volumes_Å3": {"Sr": 53.8, "Ca": 79.3}}, "ground_state": {"method": "r²SCAN", "program": "our DFT code", "energy_above_hull_meV_per_atom": 9, "magnetic_order": "ferromagnetic", "kind_of_order_is_decided_in_this_method": false}, "notes_on_the_results": {"notes": ["The remaining notes are on the crystal's structure and ground state.", "The magnetic order is undecided, since the lowest states are too close to rank with confidence. DFT often gives a metal weak moments that the real one lacks, so this one's may not be real."]}, "run_times": {"this_property": ["Our DFT code, r²SCAN single point with Bader charges, 2 runs (12 atoms, 128 k-points, spin-polarised): 66 s to 5.1 min each on 16 vCPUs (AMD EPYC)."]}}